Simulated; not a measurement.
{"material": "P4₂/mnm RuO₂(110) on F-43m InSb(110)", "family": "metals on semiconductors and insulators", "design": {"substrate": "InSb", "film": "RuO2", "fit": 1}, "method": "One abrupt interface between two stoichiometric slabs in vacuum, at 0 K, with the film strained to the substrate. Indices are on the axes of each space group's standard setting. Each crystal was relaxed beforehand in r²SCAN+rVV10 in VASP. The learned potential PET-MAD ranked its faces and endings, and with D3 chose the arrangement, and but for magnetic metals and some other magnets set the film's thinning and inner displacements and each slab's far face, which DFT holds as they are. r²SCAN+rVV10 in our DFT code (PAW, 480 eV, dipole correction) relaxed up to 6 Å on each side of the interface, and the same atoms of each slab alone, for up to three pairs of endings. The values are those of the pair with the highest work of separation less the cost of its two cuts, which is the potential's less what the bare slabs gain in DFT. Band edges are those of the unstrained bulk crystals in HSE06, plus any spin–orbit shift from r²SCAN in VASP, lined up by the atoms' potentials in each slab's middle, and followed to the interface along any field there.", "check_against_measurements": {"summary": "The barriers were compared with published measurements on 249 pairs, whatever face was measured and with a pair's two barriers related by its measured gap, and were 0.45 eV off for electrons and 0.53 for holes (root mean square), with the largest misses on wide gaps. Their differences between two substrates under one metal beat predicting none, though for electrons only narrowly without the gaps of over 5 eV, but those between two metals on one substrate didn't: they were 0.44 eV off against 0.38, though 70% of those measured at 0.2 eV or more had the right sign. The works were compared with those of 62 pairs, mostly from liquid drops on ceramics or glass and then raised by 28% (the median by which the solid metals' calculated surface energies exceed their liquids' measured surface tensions), and were 0.76 J/m² too high on average, most of all on nitrides, SiC and diamond, and their differences were worse than predicting none (1.04 against 0.54 J/m²). The dipole is unchecked. Where two metals' barriers were calculated to differ by 0.65 eV or more, the measured difference was typically a third of that, so a ranking of metals is the calculation's, and may not hold in real contacts. The 25 electron barriers that were calculated at 0.6 eV or less, with 1.5 eV or more for holes, were 0.5 eV too low on average. About a fifth of the library was added after this comparison: most of its magnets, ordered alloys and semimetals, every crystal of over 24 atoms, and those with Pr, Nd or a noble gas. Eleven electron barriers with those metals, seven of them Cr's, were then 0.77 eV off, or 0.43 without Cr on BN, which was 2.2 eV too low. Three more were stopped unfinished.", "properties": {"electron barrier": {"bar": "missed, with an error in a change of substrate of 0.63 eV, against a bar of 0.40 and 1.31 for predicting no change", "least_change_taken_as_resolved": "0.65 eV"}, "hole barrier": {"bar": "missed, with an error in a change of substrate of 0.80 eV, against a bar of 0.40 and 1.71 for predicting no change", "least_change_taken_as_resolved": "0.8 eV"}}, "failed": {"a barrier's change between two metals on one substrate": "an error of 0.44 eV, against a bar of 0.40 and 0.38 for predicting no change", "work of separation": "an error in a change of 1.04 J/m², against a bar of 0.45 and 0.54 for predicting no change"}}, "known_limit": "Against measurements of liquid metals on crystals with a gap, this method's works of separation did worse than predicting no change. They are those of ideal, clean faces, and can be many times the measured ones, above all on diamond, SiC and nitrides. Our DFT code often warns that a k-mesh, which is shifted off Γ, lacks the crystal's symmetry. For 107 bulk crystals with that warning, the HSE06 gaps were within 0.1 eV of VASP's. Its effect on the slabs is untested.", "warnings": ["Nothing tests how far the two crystals would react in time, or whether this interface could be grown. Other faces, endings or oxygen contents can give very different values."], "caution": "Some of these results are doubtful; see the notes after them.", "substrate": {"formula": "InSb", "space_group": "F-43m", "lattice_lengths_A": [6.528, 6.528, 6.528], "face": "(110)", "cells_in_the_ending": 1, "outer_planes_before_relaxing": "InSb, InSb at 2.3 Å", "on_the_relaxed_bare_face": "each element's outermost atom lies at a depth of 0.0 Å for Sb and 0.8 Å for In", "hse06_gap_eV": 0.09, "r2scan_rvv10_gap_without_spin_orbit_coupling_eV": 0.09, "spin_orbit_coupling_included": true, "bare_ionisation_energy_eV": 4.59, "bare_electron_affinity_eV": 4.5}, "film": {"formula": "RuO2", "space_group": "P4_2/mnm", "lattice_lengths_A": [4.469, 4.469, 3.11], "face": "(110)", "cells_in_the_ending": 1, "outer_planes_before_relaxing": "O, Ru₂O₂ at 1.2 Å, O at 2.5 Å", "on_the_relaxed_bare_face": "each element's outermost atom lies at a depth of 0.0 Å for O and 1.1 Å for Ru", "note": "The lattice lengths are the unstrained crystal's, and the bare levels the strained film's.", "bare_work_function_eV": 5.49}, "fit": "3 cells of RuO₂(110) on 2 of InSb(110), with [1-10] along [001], in 60.3 Å² and 112 atoms; the film is strained by +3.3% and −1.1% in the plane and +0.3% along its normal", "values": {"electron_barrier_eV": 0.32, "hole_barrier_eV": -0.23, "work_of_separation_J_per_m2": 1.25, "shortest_distance_across_A": 2.13, "interface_dipole_eV": 0.66}, "standard_errors": {"electron_barrier_eV": 0.23, "hole_barrier_eV": 0.23, "interface_dipole_eV": 0.23}, "definitions": {"electron_barrier_eV": "The substrate's conduction edge less the Fermi level.", "hole_barrier_eV": "The Fermi level less the substrate's valence edge.", "work_of_separation_J_per_m2": "The energy to part the interface into two relaxed slabs, with the film still strained.", "shortest_distance_across_A": "The shortest distance between an atom of the substrate and one of the film.", "interface_dipole_eV": "How far joining raises the film's levels against the substrate's, from where a common vacuum level puts them.", "standard_errors": "Rough allowances for tied endings, a field in a slab, charge in r²SCAN's bands or a semimetal's gap on the k-mesh. They aren't statistical, and leave out the method's own error."}, "search": ["the learned potential PET-MAD, with D3's dispersion, relaxed 32 placings, and has a work of separation of 1.23 J/m² for this one", "InSb ends, before relaxing and in one cell of its face, in InSb, InSb at 2.3 Å", "RuO₂ ends, before relaxing and in one cell of its face, in O, Ru₂O₂ at 1.2 Å, O at 2.5 Å"], "other_endings": [], "bonding": "shortest distance across 2.13 Å (O–In, the film's atom first); contacts within 1.17 times their covalent radii and 0.7 Å of both atoms' shortest: O–In 3.3 per nm² at 2.13–2.14 Å, Ru–Sb 5.0 per nm² at 2.71–3.02 Å", "structure": {"cell_A": [[0.0, 6.528, 0.0], [-9.231, 0.0, 0.0], [0.0, 0.0, 48.0]], "symbols": "In Sb In Sb In Sb In Sb In Sb In Sb In Sb In Sb In Sb In Sb In Sb In Sb In Sb In Sb In Sb In Sb In Sb In Sb In Sb In Sb O Ru Ru O O O O Ru Ru O O O O Ru Ru O O O O Ru Ru O O O O Ru Ru O O O O Ru Ru O O O O Ru Ru O O O O Ru Ru O O O O Ru Ru O O O O Ru Ru O O O O Ru Ru O O O O Ru Ru O O O", "substrate_atoms": 40, "positions_from_the_learned_potential_A": [[-2.31, 3.73, 7.61], [-4.62, 5.1, 6.79], [-4.61, 6.47, 9.29], [-2.3, 1.58, 9.38], [-2.31, 3.26, 11.66], [-4.62, 4.9, 11.66], [-4.62, 0.0, 13.97], [-2.31, 1.63, 13.97], [-2.31, 3.26, 16.27], [-4.62, 4.9, 16.27], [-4.62, 0.0, 18.58], [-2.31, 1.63, 18.58], [-2.31, 3.26, 20.89], [-4.62, 4.9, 20.89], [-4.62, 0.0, 23.2], [-2.31, 1.63, 23.2], [-2.32, 3.14, 25.65], [-4.59, 4.83, 25.42], [-4.83, 0.03, 27.62], [-2.3, 1.39, 27.87], [-6.93, 3.73, 7.61], [-9.23, 5.1, 6.79], [-9.22, 6.47, 9.29], [-6.92, 1.58, 9.38], [-6.92, 3.26, 11.66], [0.0, 4.9, 11.66], [0.0, 0.0, 13.97], [-6.92, 1.63, 13.97], [-6.92, 3.26, 16.27], [0.0, 4.9, 16.27], [0.0, 0.0, 18.58], [-6.92, 1.63, 18.58], [-6.92, 3.26, 20.89], [0.0, 4.9, 20.89], [0.0, 0.0, 23.2], [-6.92, 1.63, 23.2], [-6.93, 3.3, 25.48], [-0.04, 4.83, 25.42], [-9.01, 0.03, 27.62], [-6.92, 1.94, 27.93], [-8.45, 2.0, 41.21], [-8.45, 5.26, 39.94], [-0.76, 1.99, 40.12], [-0.76, 4.01, 40.1], [-0.76, 6.5, 40.1], [-8.45, 1.99, 38.83], [-8.45, 5.25, 38.08], [-8.44, 1.99, 36.88], [-0.75, 5.26, 36.85], [-0.75, 0.72, 36.87], [-0.75, 3.26, 36.87], [-8.45, 5.25, 35.63], [-8.45, 1.99, 34.93], [-8.45, 5.25, 33.69], [-0.77, 1.99, 33.69], [-0.75, 3.99, 33.71], [-0.76, 6.53, 33.69], [-8.46, 2.01, 32.49], [-8.45, 5.23, 31.75], [-8.41, 2.0, 30.58], [-0.77, 5.23, 30.51], [-0.72, 0.72, 30.52], [-0.74, 3.22, 30.44], [-8.47, 5.29, 29.22], [-2.3, 2.0, 41.21], [-2.29, 5.26, 39.94], [-3.84, 1.99, 40.12], [-3.83, 4.01, 40.1], [-3.83, 6.5, 40.1], [-2.29, 1.99, 38.83], [-2.29, 5.25, 38.08], [-2.29, 1.99, 36.88], [-3.83, 5.26, 36.85], [-3.83, 0.72, 36.87], [-3.83, 3.26, 36.87], [-2.29, 5.25, 35.63], [-2.29, 1.99, 34.93], [-2.29, 5.25, 33.69], [-3.82, 1.99, 33.69], [-3.83, 3.98, 33.71], [-3.83, 6.53, 33.69], [-2.29, 2.02, 32.46], [-2.29, 5.22, 31.76], [-2.3, 1.98, 30.47], [-3.82, 5.24, 30.51], [-3.87, 0.72, 30.53], [-3.85, 3.23, 30.45], [-2.3, 5.25, 29.36], [-5.38, 2.0, 41.21], [-5.37, 5.26, 39.94], [-6.91, 1.99, 40.12], [-6.91, 4.01, 40.1], [-6.91, 6.5, 40.1], [-5.37, 1.99, 38.83], [-5.37, 5.25, 38.08], [-5.37, 1.99, 36.88], [-6.91, 5.26, 36.85], [-6.91, 0.72, 36.87], [-6.91, 3.26, 36.87], [-5.37, 5.25, 35.63], [-5.37, 1.99, 34.93], [-5.37, 5.25, 33.69], [-6.91, 1.99, 33.71], [-6.91, 3.99, 33.7], [-6.91, 6.53, 33.69], [-5.36, 2.0, 32.49], [-5.37, 5.23, 31.75], [-5.41, 2.0, 30.59], [-6.91, 5.26, 30.52], [-6.91, 0.68, 30.61], [-6.91, 3.31, 30.58], [-5.35, 5.29, 29.22]], "relaxed_positions_A": [[-2.31, 3.73, 7.61], [-4.62, 5.1, 6.79], [-4.61, 6.47, 9.29], [-2.3, 1.58, 9.38], [-2.31, 3.26, 11.66], [-4.62, 4.9, 11.66], [-4.62, 0.0, 13.97], [-2.31, 1.63, 13.97], [-2.31, 3.26, 16.27], [-4.62, 4.9, 16.27], [-4.62, 0.0, 18.58], [-2.31, 1.63, 18.58], [-2.31, 3.26, 20.89], [-4.62, 4.9, 20.89], [-4.62, 0.0, 23.2], [-2.31, 1.63, 23.2], [-2.31, 3.21, 25.61], [-4.61, 4.86, 25.46], [-4.81, 0.08, 27.66], [-2.3, 1.46, 27.82], [-6.93, 3.73, 7.61], [-9.23, 5.1, 6.79], [-9.22, 6.47, 9.29], [-6.92, 1.58, 9.38], [-6.92, 3.26, 11.66], [0.0, 4.9, 11.66], [0.0, 0.0, 13.97], [-6.92, 1.63, 13.97], [-6.92, 3.26, 16.27], [0.0, 4.9, 16.27], [0.0, 0.0, 18.58], [-6.92, 1.63, 18.58], [-6.92, 3.26, 20.89], [0.0, 4.9, 20.89], [0.0, 0.0, 23.2], [-6.92, 1.63, 23.2], [-6.92, 3.3, 25.47], [-0.01, 4.86, 25.45], [-9.03, 0.07, 27.65], [-6.93, 1.97, 27.95], [-8.45, 1.99, 41.21], [-8.45, 5.25, 39.93], [-0.76, 1.98, 40.12], [-0.76, 4.0, 40.09], [-0.76, 6.5, 40.09], [-8.45, 1.98, 38.82], [-8.45, 5.25, 38.07], [-8.45, 1.98, 36.88], [-0.76, 5.25, 36.85], [-0.75, 0.71, 36.86], [-0.75, 3.25, 36.86], [-8.45, 5.25, 35.62], [-8.45, 1.98, 34.93], [-8.45, 5.25, 33.69], [-0.76, 1.98, 33.68], [-0.76, 3.97, 33.7], [-0.76, 6.53, 33.69], [-8.46, 1.99, 32.48], [-8.47, 5.23, 31.79], [-8.38, 1.98, 30.57], [-0.74, 5.21, 30.51], [-0.72, 0.72, 30.49], [-0.73, 3.21, 30.44], [-8.47, 5.26, 29.22], [-2.3, 1.99, 41.21], [-2.3, 5.25, 39.93], [-3.84, 1.98, 40.12], [-3.83, 4.0, 40.09], [-3.83, 6.5, 40.09], [-2.29, 1.98, 38.82], [-2.3, 5.25, 38.07], [-2.29, 1.98, 36.88], [-3.83, 5.25, 36.85], [-3.83, 0.71, 36.86], [-3.83, 3.25, 36.86], [-2.29, 5.25, 35.62], [-2.29, 1.98, 34.93], [-2.29, 5.25, 33.68], [-3.82, 1.98, 33.68], [-3.83, 3.97, 33.7], [-3.83, 6.53, 33.69], [-2.29, 1.99, 32.46], [-2.29, 5.2, 31.75], [-2.29, 1.97, 30.48], [-3.85, 5.21, 30.51], [-3.87, 0.72, 30.49], [-3.86, 3.21, 30.44], [-2.29, 5.21, 29.42], [-5.38, 1.99, 41.21], [-5.37, 5.25, 39.93], [-6.91, 1.98, 40.12], [-6.91, 4.0, 40.09], [-6.91, 6.5, 40.09], [-5.37, 1.98, 38.82], [-5.37, 5.25, 38.07], [-5.37, 1.98, 36.88], [-6.91, 5.25, 36.85], [-6.91, 0.71, 36.86], [-6.91, 3.25, 36.86], [-5.37, 5.25, 35.62], [-5.37, 1.98, 34.93], [-5.37, 5.25, 33.69], [-6.91, 1.99, 33.7], [-6.91, 3.96, 33.7], [-6.91, 6.53, 33.69], [-5.36, 1.99, 32.48], [-5.35, 5.23, 31.78], [-5.44, 1.98, 30.57], [-6.91, 5.24, 30.52], [-6.91, 0.62, 30.62], [-6.91, 3.35, 30.61], [-5.35, 5.27, 29.23]], "largest_force_eV_per_A": 0.022}, "notes_on_the_results": {"warnings": ["r²SCAN inverts InSb's bands, at least with spin–orbit coupling, so its shifts are those of its p and s levels at Γ, which were told apart once beforehand. Its edges are less sure for that.", "The Fermi level has reached r²SCAN's own valence band, whose carriers hold it back, so the barriers are less sure. The edges are read just behind the relaxed atoms.", "A negative barrier's size isn't reliable, since the edges were corrected after the charge had settled, and the k-mesh misses the band's extremum. It means that there is little or no barrier, and that the other is about the gap."]}, "run_times": ["structure search with the learned potential PET-MAD and D3 (112 atoms): 240 s on 16 vCPUs (AMD EPYC).", "r²SCAN+rVV10 potentials and edges of a bulk crystal in our DFT code (2 atoms): 5 s on 16 vCPUs (AMD EPYC).", "HSE06 band edges of a bulk crystal in our DFT code (2 atoms): 6 s on 16 vCPUs (AMD EPYC).", "r²SCAN+rVV10 relaxation of a slab in our DFT code, 3 runs (40 to 112 atoms): 47 to 384 s each on 16 vCPUs (AMD EPYC).", "r²SCAN+rVV10 single point of a slab in our DFT code, 3 runs (40 to 112 atoms): 37 to 231 s each on 16 vCPUs (AMD EPYC)."]}